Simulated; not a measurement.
{"property": "binding of a point defect to a dislocation", "host": "Ag", "host_structure": "fcc", "dislocation": "1/2⟨110⟩ edge dislocation", "burgers_vector": "1/2⟨110⟩, 2.87 Å long", "line": "⟨112⟩", "glide_plane": "{111}", "defect": "Cr in place of Ag", "series": ["Substitutes for Ag, and its vacancy, at the 1/2⟨110⟩ edge dislocation in Ag, by defect", "Cr in place of Ag at the dislocations of Ag, by dislocation", "Substitutional Cr at the 1/2⟨110⟩ edge dislocation in fcc elements, by host"], "definition": "The defect's energy in the perfect crystal less that at its best place found at the core, each over the same cell without it, so that a positive value means attraction. The defect is defined by the atoms added and removed, and may take any shape.", "cell": "A periodic cell of 744 atoms, 9.9 Å long along the line, has two straight dislocations of opposite sign. Each lies 25 Å from the nearest other, and the cell was strained to cancel its mean normal stresses across the line, which leaves shear stresses of up to 0.5 GPa. Like dislocations repeat every 45 Å on a glide plane, which makes a split or spread core narrower than a lone one. One dislocation takes the defect.", "method": "Plane-wave PAW DFT in our DFT code, at 0 K, with no vibrations or spin–orbit coupling. Every run has a cutoff of 330 eV (the middle of its fade, and below the program's default for many elements), with our DFT code's larger frozen core for Ag, and Gaussian smearing of 0.25 eV. PBEsol relaxed the structures, at its own lattice. The values in r²SCAN and RPBE are single points on those, scaled to each one's own volume. Each supercell's energy follows our DFT code's search for lower electronic states, magnetic ones included. The reference is a perfect supercell of 288 atoms with the same length along the line. Forces are under 0.02 eV/Å, with the atoms over 11 Å across the line from the defect held, on a 1×1×2 k-mesh that is shifted by a quarter step. Half-shifted meshes of 1×2×6 and 3×3×6 in the two cells, run from the same moments with no new search, change PBEsol's binding by -0.03 eV, which is added to each method's value. They also decide between places within 0.08 eV.", "search": "At the core the learned potential PET-OMat made 39 relaxations, from unlike sites and from random leaps. DFT relaxed 5 structures: the lowest of those and some sites picked for their strain or bonding. The perfect crystal was searched likewise, with 1 in DFT.", "known_errors": "This kind of calculation narrowly missed its check against measurements. r²SCAN gave 9 of 13 bindings within a factor of 1.5 (median error 18%), while H in Al, N in Fe, O in Ta and Ag in Al were 36 to 70% too weak. Differences between like cases had 13 of 16 signs right, but a median error of 53%, where 50% was allowed. That covers only the hosts Al, Fe, Ni, Cu, Ag, Ta and W. In a test with embedded-atom potentials, this cell bound a vacancy 16% more strongly in Al and 26% more strongly in Cu than a cell over twice as wide. In 5 DFT repeats, a line at least half as long again changed the binding by 0.015 eV (3%) on average. In 11 random cases, a search twice as wide and from another seed changed none by over 0.03 eV (3%). On nine bindings in Al, Cu, Mo and W, eight of them in smaller cells, r²SCAN in VASP differed by 0.012 eV (2%) on average, and by at most 0.035 eV (9%). On 27 in Al, Nb and Ta it differed by 0.029 eV (4%) on average, and most for Fe, whose moments differed too: by 0.12 eV (14%) in Ta, and by 0.23 eV in Nb, where our DFT code found no binding. In 58 tests of r²SCAN, PBEsol and RPBE on small cells, these settings gave forces within 0.5% of those at 600 eV with the default cores.", "doubts": ["Some of these results are doubtful; see the notes after them."], "binding_energy_eV": {"PBEsol": 0.0, "r²SCAN": -0.01, "RPBE": -0.01}, "agreement": "At least one is within 0.03 eV of zero, so the sign is unsure. They span 0.01 eV, or 150% of their mean size.", "by_place": {"about": "PBEsol's binding at each unlike place that it relaxed, on the relaxations' mesh, plus the finer meshes' change of the best place's binding. So the other rows can be 0.1 eV off.", "columns": ["x from the core's middle (Å)", "y", "the clean site's volume (% over the crystal's)", "nearest atoms", "binding (eV)"], "rows": [[-5.5, -3.2, -2.1, "12 Ag at 2.77–2.88 Å", 0.0], [-2.8, -5.6, -1.3, "12 Ag at 2.78–2.90 Å", 0.0], [18.1, -0.4, 0.0, "12 Ag at 2.84–2.87 Å", -0.01, "between the dislocations"], [-5.4, -0.9, -2.0, "11 Ag at 2.71–2.89 Å", -0.03], [-6.1, 1.5, 5.7, "13 Ag at 2.77–3.34 Å", -0.04]]}, "structures_in_PBEsol": {"about": "Of the main states. Atoms are given in Å from the guest, with z along the line, and at the core y normal to {111}. The crystal's nearest neighbours are 2.87 Å apart. A Löwdin charge depends on its basis, and suits only a comparison of the two places.", "clean_core": {"atoms_unlike_the_crystal's_by_common_neighbour_analysis_in_4.96_ang_of_line": {"hcp": 12, "other": 9}}, "at_the_core": {"ang_from_the_core's_middle": 6.4, "side": "the extra half-plane's (compressed)", "clean_site's_Voronoi_volume_percent_over_the_crystal's": -2.1, "nearest_atoms": "12 Ag at 2.77–2.88 Å", "ang_off_its_site": 0.0, "host_atoms_that_moved_over_0.3_bonds": 0, "Lowdin_charge_e": 0.23, "moment_added_to_the_cell_muB": 4.0, "guest's_Hirshfeld_moment_muB": 3.68, "atoms": ["Cr 0.00 0.00 0.00", "Ag 2.76 -0.02 -0.07", "Ag -2.77 0.10 0.08", "Ag 1.39 -0.02 2.43", "Ag -1.39 0.04 -2.43", "Ag -1.43 -2.31 -0.78", "Ag 1.44 2.34 0.73", "Ag -1.28 2.39 0.88", "Ag 1.35 -2.37 -0.83", "Ag 1.38 -0.02 -2.51", "Ag -1.38 0.04 2.51", "Ag -0.04 -2.35 1.66", "Ag 0.08 2.35 -1.67", "Ag -2.65 2.47 -1.54", "Ag 2.76 -2.40 1.62", "Ag -2.83 -2.26 1.72", "Ag 0.08 2.36 3.29", "Ag -0.04 -2.36 -3.29", "Ag 2.80 2.37 -1.82"]}, "in_the_perfect_crystal": {"nearest_atoms": "12 Ag at 2.85 Å", "ang_off_its_site": 0.0, "host_atoms_that_moved_over_0.3_bonds": 0, "Lowdin_charge_e": 0.24, "moment_added_to_the_cell_muB": 4.2, "guest's_Hirshfeld_moment_muB": 3.73, "atoms": ["Cr 0.00 0.00 0.00", "Ag 0.00 -2.33 1.65", "Ag 2.85 0.00 0.00", "Ag 0.00 2.33 -1.65", "Ag -2.85 0.00 0.00", "Ag -1.43 0.00 2.47", "Ag 1.43 0.00 2.47", "Ag -1.43 2.33 0.83", "Ag 1.43 -2.33 -0.83", "Ag 1.43 0.00 -2.47", "Ag 1.43 2.33 0.82", "Ag -1.43 0.00 -2.47", "Ag -1.43 -2.33 -0.83", "Ag -2.87 -2.34 1.65", "Ag 2.87 2.34 -1.65", "Ag 2.87 -2.34 1.65", "Ag -2.87 2.34 -1.65", "Ag 0.00 2.34 3.31", "Ag 0.00 -2.34 -3.31"]}}, "notes_on_the_results": {"doubts": ["The defect is hardly bound or is repelled, so the value is only that of the best place tried, 6 Å from the core's middle, and would tend to zero farther out."]}, "run_times": ["PBEsol relaxation of the host alone in the dipole's cell, with a search for lower electronic states, in our DFT code (744 atoms): 207 s on one H200.", "a search of a defect's sites and shapes, with the learned potential PET-OMat, 2 runs (288 to 744 atoms): 36 to 72 s each on 16 vCPUs (Intel Xeon).", "PBEsol relaxation of the defect in the dipole's cell, with a search for lower electronic states, in our DFT code, 5 runs (744 atoms): 207 to 220 s each on one H100.", "PBEsol single point of the host alone in the dipole's cell, on a finer mesh, in our DFT code (744 atoms): 48 s on one H100.", "PBEsol single point of the defect in the dipole's cell, on a finer mesh, in our DFT code, 3 runs (744 atoms): 294 to 330 s each on one H100.", "r²SCAN single point of the defect in the dipole's cell, with a search for lower electronic states, in our DFT code (744 atoms): 184 s on one H100.", "r²SCAN single point of the host alone in the dipole's cell, with a search for lower electronic states, in our DFT code (744 atoms): 300 s on one H100.", "RPBE single point of the defect in the dipole's cell, with a search for lower electronic states, in our DFT code (744 atoms): 160 s on one H100.", "RPBE single point of the host alone in the dipole's cell, with a search for lower electronic states, in our DFT code (744 atoms): 197 s on one H200.", "PBEsol relaxation of the host alone in the perfect supercell, with a search for lower electronic states, in our DFT code (288 atoms): 394 s on 32 vCPUs (AMD EPYC).", "PBEsol relaxation of the defect in the perfect supercell, with a search for lower electronic states, in our DFT code (288 atoms): 31 s on one H100.", "PBEsol single point of the host alone in the perfect supercell, on a finer mesh, in our DFT code (288 atoms): 27 s on one H200.", "PBEsol single point of the defect in the perfect supercell, on a finer mesh, in our DFT code (288 atoms): 73 s on one H100.", "r²SCAN single point of the defect in the perfect supercell, with a search for lower electronic states, in our DFT code (288 atoms): 28 s on one H100.", "r²SCAN single point of the host alone in the perfect supercell, with a search for lower electronic states, in our DFT code (288 atoms): 821 s on 32 vCPUs (AMD EPYC).", "RPBE single point of the defect in the perfect supercell, with a search for lower electronic states, in our DFT code (288 atoms): 24 s on one H100.", "RPBE single point of the host alone in the perfect supercell, with a search for lower electronic states, in our DFT code (288 atoms): 510 s on 32 vCPUs (AMD EPYC)."]}